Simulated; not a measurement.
{"formula": "K3LuGe2O7", "space_group": "P6_3/mmc", "property": "Bader charges", "method": {"name": "r²SCAN, with Bader's analysis of the density", "program": "our DFT code", "known_error": "In our tests on over 100 crystals, our DFT code's and VASP's mean charges of an element differed by 0.01 e in the median, and by about 0.3 e at most, in perchlorates, where our DFT code's match a calculation with all the electrons."}, "notes": ["A Bader charge is not an oxidation state: in a salt it's usually smaller, and in an alloy it also counts how the atoms share the space.", "Our own script averages the atoms' charges, and gives any maximum of the density on a bond between two like atoms of a non-metal or metalloid to those atoms.", "The remaining notes are on the crystal's structure and ground state.", "The gap in r²SCAN is typically 20 to 30% too narrow, by our tests."], "values": {"mean_charges_e": {"K": 0.86, "Lu": 2.26, "Ge": 2.46, "O": -1.39}, "mean_basin_volumes_Å3": {"K": 19.9, "Lu": 11.7, "Ge": 7.8, "O": 17.2}}, "structure": {"cell": {"a": 5.875, "c": 14.593}, "sites": [["K", "2b", 0, 0, 0.25], ["K", "4f", "1/3", "2/3", 0.5857], ["Lu", "2a", 0, 0, 0], ["Ge", "4f", "1/3", "2/3", 0.1289], ["O", "2c", "1/3", "2/3", 0.25], ["O", "12k", 0.1709, 0.3418, 0.0923]], "relaxed_in": "r²SCAN", "starting_structure": "a guess, made by putting other elements into another crystal's structure, and relaxing or resizing it with learned potentials"}, "ground_state": {"method": "r²SCAN", "program": "our DFT code", "energy_above_hull_meV_per_atom": 0, "magnetic_order": "none"}, "notes_on_the_results": {"notes": ["The basins leave out 5% of the cell, where the density is under 0.001 electrons per bohr³."]}, "run_times": {"this_property": ["Our DFT code, r²SCAN single point with Bader charges (26 atoms, 147 k-points): 61 s on 4 vCPUs (Intel Xeon)."]}}